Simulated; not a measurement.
{"formula": "RaAc2PdO5", "space_group": "P4/mbm", "property": "Bader charges", "method": {"name": "r²SCAN, with Bader's analysis of the density", "program": "our DFT code", "known_error": "In our tests on over 100 crystals, our DFT code's and VASP's mean charges of an element differed by 0.01 e in the median, and by about 0.3 e at most, in perchlorates, where our DFT code's match a calculation with all the electrons."}, "notes": ["Sites are numbered by element in the order of the structure's list, and are given only where an element's atoms differ by 0.05 e or more.", "A Bader charge is not an oxidation state: in a salt it's usually smaller, and in an alloy it also counts how the atoms share the space.", "Our own script averages the atoms' charges, and gives any maximum of the density on a bond between two like atoms of a non-metal or metalloid to those atoms.", "The values leave out spin–orbit coupling.", "The remaining notes are on the crystal's structure and ground state.", "Nearly all the compounds of Ra from which the hull is built are copies of like elements' compounds, so a missing competing phase is likelier than usual.", "In our tests on compounds of Rh, Ir, Pd, Pt or Au with oxygen or a halogen, the gap in r²SCAN was typically 30 to 50% narrower than HSE06's, which may itself be too wide."], "values": {"mean_charges_e": {"Ra": 1.59, "Pd": 0.71, "Ac": 2.21, "O": -1.34}, "charges_of_unlike_sites_e": {"O1": -1.48, "O2": -1.31}, "mean_basin_volumes_Å3": {"Ra": 27.4, "Pd": 17.6, "Ac": 20.1, "O": 13.7}}, "structure": {"cell": {"a": 7.141, "c": 6.033}, "sites": [["Ra", "2a", 0, 0, 0], ["Pd", "2d", 0, 0.5, 0], ["Ac", "4h", 0.1748, 0.6748, 0.5], ["O", "2b", 0, 0, 0.5], ["O", "8k", 0.3614, 0.8614, 0.242]], "relaxed_in": "r²SCAN", "starting_structure": "a guess, made by putting other elements into another crystal's structure, with its cell estimated from like compounds, by learned potentials and a fit to DFT's volumes"}, "ground_state": {"method": "r²SCAN", "program": "our DFT code", "energy_above_hull_meV_per_atom": 0, "magnetic_order": "none"}, "run_times": {"this_property": ["Our DFT code, r²SCAN single point with Bader charges (18 atoms, 128 k-points): 47 s on 4 vCPUs (Intel Xeon)."]}}